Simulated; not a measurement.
{"material": "amorphous As₂₇Te₇₃", "family": "chalcogenide glasses", "design": {"Ge": 0, "As": 27, "Sb": 0, "Si": 0, "Ga": 0, "chalcogens": {"Te": 100}}, "nominal_atomic_percent": {"As": 27, "Te": 73.0}, "method": "One small cell of this glass, which a learned potential quenched from the melt. r²SCAN-D3 in the DFT code relaxed the atoms without spin, in a cell whose volume the potential had set, and HSE06 was run on the result. A gap lies between a cell's highest filled and lowest empty levels at Γ. The gap without tail states leaves about four orbitals per hundred atoms out of each band. The formation energy is from the elements' crystals, with no correction. The quench is many orders of magnitude faster than any real melt's, and the glass has no hydrogen or pores, so a deposited film may be denser or lighter. This composition may crystallise or unmix when it is really melted. In tests r²SCAN-D3 lowered the potential's resting cells by 20 to 75 meV/atom, so the potential's structures are approximate.", "check_against_measurements": "None of these values has been checked against measurements.", "atoms_in_the_cell": {"As": 22, "Te": 60}, "shows_crystalline_order": false, "formation_energy_ev_per_atom": 0.121, "r2scan_gap_ev": 0.559, "r2scan_gap_without_tail_states_ev": 0.911, "hse06_gap_ev": 0.857, "hse06_gap_without_tail_states_ev": 1.236, "relaxation": {"converged": true, "steps": 21, "energy_change_ev": -3.398, "largest_force_left_ev_per_angstrom": 0.057}, "structure_from_the_learned_potential": {"cubic_cell_side_angstrom": 14.017, "positions_angstrom": {"As": [[3.047, 5.026, 0.607], [1.914, 7.814, 8.739], [9.041, 4.525, 11.376], [13.817, 6.581, 1.734], [0.386, 5.861, 9.004], [9.157, 12.838, 5.567], [13.308, 11.739, 12.174], [6.057, 8.821, 8.764], [1.194, 10.883, 2.73], [7.1, 12.124, 6.859], [6.693, 1.25, 10.624], [13.412, 0.23, 11.962], [6.112, 11.661, 3.66], [0.075, 9.172, 7.707], [5.208, 3.826, 5.876], [10.973, 2.818, 3.799], [1.617, 2.532, 7.008], [12.917, 11.782, 3.18], [0.168, 12.234, 6.303], [12.503, 7.361, 8.339], [0.422, 0.921, 3.473], [13.276, 13.703, 1.588]], "Te": [[2.784, 2.495, 1.333], [6.532, 3.571, 0.038], [10.225, 4.966, 6.275], [4.195, 0.285, 9.97], [1.636, 8.692, 11.194], [4.104, 10.591, 8.386], [7.766, 5.191, 7.608], [10.402, 13.512, 7.806], [9.479, 2.562, 9.617], [12.07, 11.037, 9.936], [11.274, 10.241, 5.567], [11.659, 5.085, 11.967], [0.629, 5.218, 13.569], [4.76, 6.471, 8.713], [5.368, 13.976, 2.616], [2.387, 12.321, 4.808], [2.793, 1.537, 12.673], [10.192, 0.886, 2.143], [10.682, 2.585, 14.0], [2.249, 6.389, 2.743], [8.103, 1.266, 5.129], [13.626, 0.758, 9.394], [3.08, 2.664, 4.798], [11.015, 11.906, 13.522], [7.56, 8.846, 5.567], [5.895, 6.499, 2.855], [12.001, 8.37, 10.73], [4.416, 6.397, 5.902], [7.418, 0.141, 12.942], [1.458, 12.881, 8.558], [10.732, 0.44, 11.884], [7.459, 9.766, 0.631], [5.96, 3.714, 11.307], [10.703, 6.825, 13.895], [0.516, 4.906, 6.562], [4.613, 11.695, 11.072], [3.585, 3.196, 8.706], [11.687, 3.502, 8.143], [0.823, 8.428, 5.275], [13.452, 3.326, 3.07], [0.081, 8.943, 0.548], [9.547, 9.163, 7.48], [5.021, 13.135, 13.957], [3.873, 7.54, 12.358], [8.809, 6.602, 9.761], [11.868, 7.741, 4.395], [12.898, 0.436, 5.581], [3.498, 9.565, 5.529], [11.652, 9.966, 1.662], [6.598, 3.853, 3.579], [5.981, 0.515, 6.769], [8.518, 11.556, 2.532], [8.234, 12.49, 9.226], [1.922, 3.688, 11.09], [9.048, 7.151, 3.748], [5.057, 9.857, 2.011], [1.571, 12.639, 0.792], [10.193, 4.853, 1.963], [6.743, 6.334, 0.163], [6.15, 8.942, 11.452]]}}, "structure_relaxed_by_dft": {"cubic_cell_side_angstrom": 14.017, "positions_angstrom": {"As": [[3.095, 5.051, 0.562], [1.894, 7.674, 8.844], [8.906, 4.346, 11.13], [13.899, 6.47, 1.986], [0.027, 6.024, 9.095], [8.924, 12.973, 5.749], [13.365, 11.348, 12.402], [6.164, 8.739, 8.592], [1.26, 10.839, 2.717], [6.958, 12.381, 7.177], [6.8, 1.181, 10.66], [13.743, 13.84, 12.301], [6.511, 12.227, 3.499], [0.347, 9.327, 7.798], [5.022, 3.547, 5.894], [10.887, 2.929, 3.759], [1.34, 2.686, 7.292], [12.978, 11.719, 3.214], [0.25, 12.473, 6.243], [12.48, 7.696, 8.094], [0.256, 0.964, 3.36], [12.941, 13.658, 1.666]], "Te": [[2.488, 2.582, 1.328], [6.547, 3.234, 13.918], [10.519, 5.049, 6.065], [4.379, 0.274, 10.024], [1.832, 9.027, 11.086], [4.14, 10.463, 8.226], [7.916, 5.357, 7.174], [10.468, 13.222, 7.87], [9.305, 2.475, 9.317], [12.514, 11.247, 9.921], [11.331, 10.53, 6.261], [11.592, 4.556, 11.91], [0.702, 5.605, 13.602], [5.078, 6.371, 8.543], [5.082, 0.206, 2.498], [2.203, 12.6, 4.508], [2.974, 1.471, 12.742], [10.492, 0.519, 2.229], [10.883, 2.202, 13.758], [2.467, 6.47, 2.711], [8.17, 1.461, 5.384], [13.746, 0.356, 9.675], [2.765, 2.437, 5.102], [10.924, 11.308, 13.401], [7.613, 9.38, 5.243], [6.103, 6.514, 2.971], [11.625, 8.634, 10.413], [4.228, 6.212, 5.886], [7.231, 0.3, 13.09], [1.904, 13.315, 8.136], [11.262, 0.444, 11.681], [7.294, 9.715, 0.509], [5.933, 3.764, 11.279], [11.034, 5.999, 0.22], [0.275, 5.044, 6.662], [5.257, 11.65, 10.81], [3.22, 3.502, 9.014], [11.621, 3.463, 8.11], [0.899, 8.71, 5.235], [13.305, 3.347, 2.808], [13.636, 8.583, 0.462], [9.195, 9.297, 7.503], [4.645, 13.041, 0.043], [3.881, 7.698, 12.328], [9.045, 6.392, 9.463], [11.854, 8.241, 4.52], [12.964, 0.737, 5.644], [3.716, 9.23, 5.59], [11.518, 9.937, 1.836], [6.395, 3.681, 3.69], [5.993, 0.859, 7.174], [8.479, 12.016, 1.709], [8.157, 12.417, 9.568], [1.558, 3.535, 11.255], [8.949, 7.381, 3.77], [5.388, 9.984, 2.579], [1.787, 12.295, 0.586], [9.543, 4.414, 1.984], [6.618, 6.205, 0.241], [6.271, 8.756, 11.264]]}}, "run_times": ["a learned potential's quench at 0.5 K/ps in LAMMPS, 4 melts to a run, 4 runs (400 atoms): 6,447 to 6,475 s each on 4 vCPUs (AMD EPYC).", "a learned potential's quench of 6 small cells in LAMMPS (81 atoms): 341 s on 4 vCPUs (AMD EPYC).", "r²SCAN-D3 relaxation, 6 runs (81 to 82 atoms): 204 to 555 s each on 16 vCPUs (AMD EPYC).", "r²SCAN-D3 single point, 6 runs (81 to 82 atoms): 10 to 21 s each on 16 vCPUs (AMD EPYC).", "HSE06 single point, 6 runs (81 to 82 atoms): 34 to 71 s each on 16 vCPUs (AMD EPYC, Intel Xeon)."]}